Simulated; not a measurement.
{"formula": "Y6Ir5Ag", "space_group": "Immm", "property": "orbital make-up of the electronic states", "method": {"name": "r²SCAN, with Löwdin's projections of the states", "program": "our DFT code", "known_error": "In our tests on 61 crystals, our DFT code and VASP agreed within 0.05 eV on a centre and 1 point on a share nine times in ten, but another choice of orbitals often changes a share by 10 to 60% of itself, and typically moves a centre by 0.1 eV, or by 0.3 for an early metal's d and 0.7 for a metal's p."}, "notes": ["Our DFT code projects the states on free atoms' orbitals, made orthogonal by Löwdin's method, and our own script averages over energy, so counts and shares are approximate.", "A shell's centre is the mean energy of the middle 80% of its filled states, over all its element's atoms, and its marks are the means around their 10% and 90% points. Its count includes its share of the bonds, so a formally empty shell has one too.", "Energies are from the Fermi level, and states are counted down to −12 eV, or −17 for Y 4d. A shell may have gaps between its marks, so its centre is a mean and needn't be a level. Weight in a distant band can pull a mark far out, and the centre too.", "Densities of states are of both spins, and are converged to about 5%, except beside narrow peaks and in dips. Those at the Fermi level are averaged over about 0.1 eV, so beside a steep edge they take in its tail.", "The rest of the states lies in shells that aren't named, such as most elements' outer s, or in no orbital, as between the atoms. Most metals' empty p shells aren't projected on, so their neighbours' counts and shares take in part of that weight.", "The d shell of Y is wide enough to take in part of the neighbours' states, so its weight in the filled states and at the Fermi level can be too high.", "These states are calculated without spin–orbit coupling, which would split Ir 5d."], "structure": {"cell": {"a": 4.91, "b": 6.768, "c": 14.753}, "sites": [["Y", "4g", 0, 0.2426, 0], ["Y", "8l", 0, 0.2533, 0.3298], ["Ir", "2b", 0, 0.5, 0.5], ["Ir", "4i", 0, 0, 0.1663], ["Ir", "4j", 0.5, 0, 0.3357], ["Ag", "2c", 0.5, 0.5, 0]], "relaxed_in": "r²SCAN", "starting_structure": "a guess, made by putting other elements into another crystal's structure, and relaxing or resizing it with learned potentials"}, "values": {"filled_shells": {"Y 4d": {"electrons_per_atom": 2.1, "centre_eV": -2.76, "lower_mark_eV": -4.6, "upper_mark_eV": -0.8}, "Ir 5d": {"electrons_per_atom": 8.1, "centre_eV": -2.53, "lower_mark_eV": -3.7, "upper_mark_eV": -1.4}, "Ag 4d": {"electrons_per_atom": 9.7, "centre_eV": -5.6, "lower_mark_eV": -5.8, "upper_mark_eV": -4.8}}, "states_at_the_fermi_level_per_eV_per_atom": 0.42, "mean_states_per_eV_per_atom_in_ranges_from_the_fermi_level": {"−1.5 to 0 eV": 0.44, "−0.3 to 0 eV": 0.39, "0 to 0.3 eV": 0.46, "0 to 1.5 eV": 0.58}, "shares_at_the_fermi_level_percent": {"Y 4d": 39, "Ir 5d": 36, "Ag 4d": 1, "the rest": 24}, "states_at_the_fermi_level_per_eV_per_atom_of_its_element": {"Y 4d": 0.32, "Ir 5d": 0.36, "Ag 4d": 0.064}}, "ground_state": {"method": "r²SCAN", "program": "our DFT code", "energy_above_hull_meV_per_atom": 7, "magnetic_order": "none"}, "notes_on_the_results": {"notes": ["Within 1.5 eV of the Fermi level the density of states, per eV and atom and averaged over about 0.1 eV, is highest (0.77) at the upper end of that range. Within 1.5 eV of the Fermi level it is lowest (0.33) at −0.55 eV."]}, "run_times": {"this_property": ["Our DFT code, r²SCAN single point with density of states (12 atoms, 8×8×8 k-mesh, 14×14×14 k-mesh for the density of states): 62 s on 16 vCPUs (AMD EPYC)."]}}